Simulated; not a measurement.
{"material": "Pnnm CrB₄(001) on C2/c Ta₂O₅(100)", "family": "metals on semiconductors and insulators", "design": {"substrate": "Ta2O5", "film": "CrB4", "fit": 1}, "method": "One abrupt interface between two stoichiometric slabs in vacuum, at 0 K, with the film strained to the substrate. Indices are on the axes of each space group's standard setting. Each crystal was relaxed beforehand in r²SCAN+rVV10 in VASP. The learned potential PET-MAD ranked its faces and endings, and with D3 chose the arrangement, and but for magnetic metals and some other magnets set the film's thinning and inner displacements and each slab's far face, which DFT holds as they are. r²SCAN+rVV10 in our DFT code (PAW, 480 eV, dipole correction) relaxed up to 6 Å on each side of the interface, and the same atoms of each slab alone, for up to three pairs of endings. The values are those of the pair with the highest work of separation less the cost of its two cuts, which is the potential's less what the bare slabs gain in DFT. Band edges are those of the unstrained bulk crystals in HSE06, plus any spin–orbit shift from r²SCAN in VASP, lined up by the atoms' potentials in each slab's middle, and followed to the interface along any field there.", "check_against_measurements": {"summary": "The barriers were compared with published measurements on 249 pairs, whatever face was measured and with a pair's two barriers related by its measured gap, and were 0.45 eV off for electrons and 0.53 for holes (root mean square), with the largest misses on wide gaps. Their differences between two substrates under one metal beat predicting none, though for electrons only narrowly without the gaps of over 5 eV, but those between two metals on one substrate didn't: they were 0.44 eV off against 0.38, though 70% of those measured at 0.2 eV or more had the right sign. The works were compared with those of 62 pairs, mostly from liquid drops on ceramics or glass and then raised by 28% (the median by which the solid metals' calculated surface energies exceed their liquids' measured surface tensions), and were 0.76 J/m² too high on average, most of all on nitrides, SiC and diamond, and their differences were worse than predicting none (1.04 against 0.54 J/m²). The dipole is unchecked. Where two metals' barriers were calculated to differ by 0.65 eV or more, the measured difference was typically a third of that, so a ranking of metals is the calculation's, and may not hold in real contacts. The 25 electron barriers that were calculated at 0.6 eV or less, with 1.5 eV or more for holes, were 0.5 eV too low on average. About a fifth of the library was added after this comparison: most of its magnets, ordered alloys and semimetals, every crystal of over 24 atoms, and those with Pr, Nd or a noble gas. Eleven electron barriers with those metals, seven of them Cr's, were then 0.77 eV off, or 0.43 without Cr on BN, which was 2.2 eV too low. Three more were stopped unfinished.", "properties": {"electron barrier": {"bar": "missed, with an error in a change of substrate of 0.63 eV, against a bar of 0.40 and 1.31 for predicting no change", "least_change_taken_as_resolved": "0.65 eV"}, "hole barrier": {"bar": "missed, with an error in a change of substrate of 0.80 eV, against a bar of 0.40 and 1.71 for predicting no change", "least_change_taken_as_resolved": "0.8 eV"}}, "failed": {"a barrier's change between two metals on one substrate": "an error of 0.44 eV, against a bar of 0.40 and 0.38 for predicting no change", "work of separation": "an error in a change of 1.04 J/m², against a bar of 0.45 and 0.54 for predicting no change"}}, "known_limit": "Against measurements of liquid metals on crystals with a gap, this method's works of separation did worse than predicting no change. They are those of ideal, clean faces, and can be many times the measured ones, above all on diamond, SiC and nitrides. Our DFT code often warns that a k-mesh, which is shifted off Γ, lacks the crystal's symmetry. For 107 bulk crystals with that warning, the HSE06 gaps were within 0.1 eV of VASP's. Its effect on the slabs is untested.", "warnings": ["This is the B form of Ta₂O₅, which is made under pressure, and not the form of usual films.", "Nothing tests how far the two crystals would react in time, or whether this interface could be grown. Other faces, endings or oxygen contents can give very different values."], "substrate": {"formula": "Ta2O5", "space_group": "C2/c", "lattice_lengths_A": [12.798, 4.838, 5.511], "face": "(100)", "cells_in_the_ending": 1, "outer_planes_before_relaxing": "O₂, Ta₂ at 0.8 Å, O₂ at 1.2 Å, O₂ at 2.5 Å", "on_the_relaxed_bare_face": "each element's outermost atom lies at a depth of 0.0 Å for O and 0.8 Å for Ta", "hse06_gap_eV": 4.69, "r2scan_rvv10_gap_without_spin_orbit_coupling_eV": 3.68, "spin_orbit_coupling_included": true, "bare_ionisation_energy_eV": 8.86, "bare_electron_affinity_eV": 4.18}, "film": {"formula": "CrB4", "space_group": "Pnnm", "lattice_lengths_A": [4.706, 5.452, 2.845], "face": "(001)", "cells_in_the_ending": 1, "outer_planes_before_relaxing": "CrB₄, CrB₄ at 1.4 Å, CrB₄ at 2.8 Å", "on_the_relaxed_bare_face": "each element's outermost atom lies at a depth of 0.0 Å for B and 0.1 Å for Cr", "note": "The lattice lengths are the unstrained crystal's, and the bare levels the strained film's.", "bare_work_function_eV": 4.77}, "fit": "1 cell of CrB₄(001) on 1 of Ta₂O₅(100), with [100] along [010], in 26.7 Å² and 77 atoms; the film is strained by +2.8% and +1.1% in the plane and −0.7% along its normal", "values": {"electron_barrier_eV": 0.74, "hole_barrier_eV": 3.94, "work_of_separation_J_per_m2": 1.73, "shortest_distance_across_A": 1.48, "interface_dipole_eV": -0.14}, "standard_errors": {}, "definitions": {"electron_barrier_eV": "The substrate's conduction edge less the Fermi level.", "hole_barrier_eV": "The Fermi level less the substrate's valence edge.", "work_of_separation_J_per_m2": "The energy to part the interface into two relaxed slabs, with the film still strained.", "shortest_distance_across_A": "The shortest distance between an atom of the substrate and one of the film.", "interface_dipole_eV": "How far joining raises the film's levels against the substrate's, from where a common vacuum level puts them."}, "search": ["the learned potential PET-MAD, with D3's dispersion, relaxed 32 placings, and has a work of separation of 1.67 J/m² for this one", "Ta₂O₅ ends, before relaxing and in one cell of its face, in O₂, Ta₂ at 0.8 Å, O₂ at 1.2 Å, O₂ at 2.5 Å", "CrB₄ ends, before relaxing and in one cell of its face, in CrB₄, CrB₄ at 1.4 Å, CrB₄ at 2.8 Å"], "other_endings": [], "bonding": "shortest distance across 1.48 Å (B–O, the film's atom first); contacts within 1.17 times their covalent radii and 0.7 Å of both atoms' shortest: B–O 3.8 per nm² at 1.48 Å, Cr–O 3.8 per nm² at 2.06 Å, B–Ta 7.5 per nm² at 2.53–2.93 Å", "structure": {"cell_A": [[4.838, 0.0, 0.0], [0.0, 5.511, 0.0], [0.0, 0.0, 40.32]], "symbols": "O O Ta Ta O O O O O O Ta Ta O O O O Ta Ta O O O O O O Ta Ta O O O O Ta Ta O O O O O O Ta Ta O O Cr B B B B Cr B B B B Cr B B B B Cr B B B B Cr B B B B Cr B B B B Cr B B B B", "substrate_atoms": 42, "positions_from_the_learned_potential_A": [[0.14, 5.14, 6.52], [4.69, 2.39, 6.52], [1.07, 3.65, 7.33], [3.75, 0.89, 7.33], [2.27, 2.12, 7.34], [2.56, 4.88, 7.34], [4.34, 0.99, 9.13], [0.49, 3.74, 9.13], [2.7, 2.86, 10.46], [2.14, 0.11, 10.47], [3.64, 1.34, 10.86], [1.2, 4.09, 10.86], [4.49, 5.05, 11.67], [0.35, 2.29, 11.67], [2.77, 1.22, 12.78], [2.07, 3.98, 12.78], [3.61, 4.94, 13.6], [1.23, 2.19, 13.6], [4.56, 3.41, 13.98], [0.27, 0.66, 13.98], [1.96, 2.55, 15.33], [2.88, 5.3, 15.33], [0.27, 4.44, 16.67], [4.56, 1.68, 16.67], [1.23, 2.91, 17.06], [3.61, 0.15, 17.06], [2.07, 1.12, 17.87], [2.77, 3.88, 17.87], [0.36, 2.78, 18.99], [4.5, 0.05, 19.0], [1.2, 0.99, 19.82], [3.64, 3.73, 19.72], [2.15, 4.98, 20.21], [2.71, 2.23, 20.2], [4.44, 4.11, 21.44], [0.54, 1.4, 21.6], [2.69, 0.56, 22.85], [2.16, 3.36, 23.31], [3.67, 4.52, 23.08], [1.17, 1.75, 23.37], [4.53, 2.76, 24.02], [0.23, 5.47, 24.1], [3.26, 3.34, 33.77], [2.6, 5.45, 33.71], [3.91, 1.23, 33.72], [2.26, 1.57, 33.79], [4.26, 5.11, 33.8], [0.84, 0.58, 32.51], [0.08, 4.07, 32.59], [1.59, 2.62, 32.58], [4.59, 2.35, 32.55], [1.92, 4.33, 32.56], [3.26, 3.34, 31.1], [2.47, 5.38, 31.12], [4.04, 1.3, 31.12], [2.16, 1.58, 31.11], [4.36, 5.1, 31.12], [0.84, 0.58, 29.72], [0.04, 4.07, 29.72], [1.63, 2.61, 29.72], [4.59, 2.34, 29.72], [1.91, 4.34, 29.72], [3.26, 3.35, 28.35], [2.47, 5.36, 28.33], [4.02, 1.31, 28.31], [2.18, 1.59, 28.34], [4.36, 5.08, 28.32], [0.85, 0.58, 27.01], [0.08, 4.09, 26.84], [1.63, 2.61, 26.9], [4.64, 2.4, 26.94], [1.94, 4.31, 26.89], [3.27, 3.28, 25.53], [2.65, 5.41, 25.77], [3.87, 1.2, 26.04], [2.23, 1.5, 25.62], [4.46, 5.18, 25.43]], "relaxed_positions_A": [[0.14, 5.14, 6.52], [4.69, 2.39, 6.52], [1.07, 3.65, 7.33], [3.75, 0.89, 7.33], [2.27, 2.12, 7.34], [2.56, 4.88, 7.34], [4.34, 0.99, 9.13], [0.49, 3.74, 9.13], [2.7, 2.86, 10.46], [2.14, 0.11, 10.47], [3.64, 1.34, 10.86], [1.2, 4.09, 10.86], [4.49, 5.05, 11.67], [0.35, 2.29, 11.67], [2.77, 1.22, 12.78], [2.07, 3.98, 12.78], [3.61, 4.94, 13.6], [1.23, 2.19, 13.6], [4.56, 3.41, 13.98], [0.27, 0.66, 13.98], [1.96, 2.55, 15.33], [2.88, 5.3, 15.33], [0.27, 4.44, 16.67], [4.56, 1.68, 16.67], [1.23, 2.91, 17.06], [3.61, 0.15, 17.06], [2.07, 1.12, 17.87], [2.77, 3.88, 17.87], [0.35, 2.79, 18.98], [4.5, 0.06, 18.98], [1.17, 1.02, 19.85], [3.64, 3.76, 19.75], [2.16, 5.01, 20.2], [2.68, 2.25, 20.2], [4.44, 4.12, 21.45], [0.48, 1.33, 21.59], [2.65, 0.59, 22.91], [2.11, 3.35, 22.91], [3.61, 4.55, 23.1], [1.15, 1.84, 23.36], [4.52, 2.87, 24.05], [0.19, 5.49, 24.13], [3.34, 3.42, 33.84], [2.68, 5.53, 33.79], [4.0, 1.31, 33.79], [2.34, 1.65, 33.86], [4.34, 5.19, 33.87], [0.92, 0.66, 32.58], [0.17, 4.15, 32.66], [1.67, 2.7, 32.66], [4.68, 2.43, 32.63], [2.0, 4.41, 32.63], [3.34, 3.42, 31.17], [2.55, 5.46, 31.19], [4.12, 1.38, 31.19], [2.24, 1.66, 31.19], [4.44, 5.18, 31.19], [0.92, 0.66, 29.8], [0.13, 4.15, 29.8], [1.72, 2.69, 29.8], [4.68, 2.42, 29.8], [2.0, 4.42, 29.8], [3.34, 3.43, 28.39], [2.55, 5.44, 28.4], [4.11, 1.39, 28.39], [2.26, 1.66, 28.4], [4.44, 5.17, 28.38], [0.92, 0.67, 27.04], [0.17, 4.16, 26.88], [1.7, 2.7, 26.94], [4.73, 2.48, 26.98], [2.01, 4.4, 26.94], [3.36, 3.36, 25.68], [2.68, 5.46, 25.72], [3.93, 1.27, 26.05], [2.28, 1.62, 25.61], [4.5, 5.25, 25.49]], "largest_force_eV_per_A": 0.031}, "run_times": ["structure search with the learned potential PET-MAD and D3 (77 atoms): 226 s on 16 vCPUs (AMD EPYC).", "r²SCAN+rVV10 potentials and edges of a bulk crystal in our DFT code (14 atoms): 9 s on 16 vCPUs (Intel Xeon).", "HSE06 band edges of a bulk crystal in our DFT code (14 atoms): 10 s on 16 vCPUs (AMD EPYC).", "r²SCAN+rVV10 relaxation of a slab in our DFT code, 3 runs (35 to 77 atoms): 60 to 215 s each on 16 vCPUs (Intel Xeon).", "r²SCAN+rVV10 single point of a slab in our DFT code, 3 runs (35 to 77 atoms): 42 to 212 s each on 16 vCPUs (Intel Xeon)."]}